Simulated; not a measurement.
{"title": "Diffusion of Sc through Ta₄N₅, as an interstitial", "series": ["Guests in Ta₄N₅, between the sites", "Sc in conducting nitrides, between the sites"], "method": "Plane-wave PAW DFT in our DFT code, in a neutral periodic cell of the ideal crystal, of fixed size, at 0 K, with no zero-point energy or spin–orbit coupling. The learned potentials PET-MAD-S 1.6 and PET-OMat-S 1.0 proposed starting structures, and give none of the values. r²SCAN relaxed them with quicker settings: a 2×2×2 k-mesh, a smearing of 0.2 eV, coarser grids, larger cores for a host's late metals, and plane waves that fade out around 390 eV. r²SCAN's energies are single points at those structures, on a 5×5×5 mesh (interpolated from a coarser one) with that cutoff at 510 eV and a search for lower electronic and magnetic states, and are extrapolated from a smearing of 0.1 eV to none. PBEsol, RPBE and optB86b-vdW gave single points on the coarse mesh, with spin only where r²SCAN has moments and with those structures stretched to each one's own lattice, and take r²SCAN's correction for the mesh. Tantalum has 13 valence electrons.", "search": "As the barrier was high, each potential first led a narrow search of its own. Since a low form had been set aside, a wider search let a displaced atom go about 6.2 Å from the guest, in place of 4.7. That one isn't kept. In the one that is, the potential found 30 forms and tried 103 paths between them. Over all the searches, r²SCAN made 69 relaxations, screened the saddles that could matter by single points, and made 47 climbing-image elastic bands, from bent starts. No saddle's vibrations were calculated. The search lets the guest push out a host atom that stays near, but adds no other defect to the ideal crystal. This is diffusion through the perfect lattice, while in a real film grain boundaries are often much faster.", "definitions": "The migration barrier is the highest saddle of the lowest path found on which the guest can travel without end, over the defect's lowest form. The highest saddle over the guest's own element is the solution energy plus the barrier. The guest comes from hexagonal close-packed Sc. A relaxation volume is by how much the defect would swell the crystal at a fixed shape (which the bulk modulus also assumes), and directions are on the conventional cell's three axes.", "known_errors": "Interstitials' barriers in compounds haven't been checked against measurements. In tests, a final mesh 1.6 times as dense moved 9 barriers by 0.01 eV on average (0.4% of their size, and 0.03 eV at most), and 21 vacancies' formation energies by 0.03 eV on average (1.4% of their size, and 0.13 eV at most). Cells of twice the size moved 14 barriers by 0.09 eV on average (3.0% of their size, and 0.39 eV at most), and 12 vacancies' formation energies by 0.07 eV on average (2.3% of their size, and 0.29 eV at most). VASP in our DFT code's place moved 7 barriers by 0.01 eV on average (0.3% of their size, and 0.02 eV at most), and 4 vacancies' formation energies by 0.01 eV on average (0.3% of their size, and 0.02 eV at most). The search can miss a lower path or form. Of 53 routes that a test searched again, twice as hard and with other potentials, 4 ended with a saddle or a resting form over 0.1 eV lower, and 2 with one that much higher, by up to 23% of the barrier. ", "host": {"name": "Ta₄N₅", "structure": "rock salt with ordered vacancies on a fifth of the metal sites", "space_group": "I4/m (87)", "r²SCAN lattice constants, Å": [6.864, 6.864, 4.267], "r²SCAN bulk modulus, GPa": 311, "supercell": "135 sites, at least 12.6 Å from their images", "formation energy, eV per atom": {"r²SCAN": -1.26, "PBEsol": -1.26, "RPBE": -0.89, "optB86b-vdW": -1.26}, "r²SCAN mean Bader charges, e": {"Ta": 2.19, "N": -1.75}, "r²SCAN chemical potentials, in eV from the pure elements'": {"Ta-rich": {"Ta": 0.0, "N": -2.27}, "N-rich (where Ta vacancies cost nothing)": {"Ta": -1.96, "N": -0.7}}}, "values": {"migration barrier, eV": {"r²SCAN": 5.05, "PBEsol": 5.64, "RPBE": 4.91, "optB86b-vdW": 5.37}, "solution energy, eV": {"r²SCAN": -1.65, "PBEsol": -1.91, "RPBE": -1.17, "optB86b-vdW": -1.87}, "highest saddle over the guest's own element, eV": {"r²SCAN": 3.4, "PBEsol": 3.73, "RPBE": 3.74, "optB86b-vdW": 3.5}, "directions": "That barrier is for travel along [0 0 1] or any equivalent.", "migration barrier in all three dimensions (an upper bound), eV": {"r²SCAN": 5.27, "PBEsol": 5.84, "RPBE": 5.08, "optB86b-vdW": 5.58}, "agreement": "r²SCAN, PBEsol, RPBE and optB86b-vdW put the migration barrier from 4.91 to 5.64 eV, a spread of 14% of r²SCAN's value."}, "rates": {"about": "Each is log₁₀ of a rate in s⁻¹, as ν exp(−E/kT) with that functional's energy. ν is 4 THz, the frequency in a sine-shaped well of the limiting hop's r²SCAN height, length and mass. That leaves out the entropy and the number of equivalent hops, which can add two or more decades, and an error of 0.1 eV is 0.75 decades at 400 °C.", "one interstitial's passages over the highest saddle": {"100 °C": {"r²SCAN": -55.6, "PBEsol": -63.6, "RPBE": -53.7, "optB86b-vdW": -60.0}, "400 °C": {"r²SCAN": -25.2, "PBEsol": -29.6, "RPBE": -24.2, "optB86b-vdW": -27.6}, "800 °C": {"r²SCAN": -11.1, "PBEsol": -13.9, "RPBE": -10.5, "optB86b-vdW": -12.6}}}, "the lowest form, in r²SCAN": {"form": "The guest lies off the sites, 2.13 Å from the nearest.", "guest's nearest atoms' distances, Å": {"N": [2.18, 2.18, 2.18, 2.18, 2.21, 2.21]}, "guest's Bader charge, e": 1.71, "guest's Bader volume, Å³": 8.1, "guest's moment, μB": 0.0, "relaxation volume, Å³": 7.4, "atoms around the guest (x y z from it, Å)": "N -0.63 -2.09 0.00; N -2.09 0.63 0.00; N 2.09 -0.63 0.00; N 0.63 2.09 0.00; N 0.00 0.00 -2.21; N 0.00 0.00 2.21; Ta -0.76 -1.97 -2.21; Ta -0.76 -1.97 2.21; Ta 1.97 -0.76 2.21; Ta -1.97 0.77 -2.21; Ta -1.97 0.76 2.21; Ta 0.76 1.97 -2.22; Ta 0.76 1.97 2.22; Ta 1.97 -0.76 -2.22; Ta -2.79 -1.54 0.00; Ta -1.54 2.79 0.00; Ta 2.79 1.54 0.00; Ta 1.54 -2.79 0.00"}, "the highest saddle, in r²SCAN": {"on a hop in which": "an atom of Ta moves 2.85 Å", "that atom's nearest atoms' distances, Å": {"N": [1.9, 1.96, 2.06, 2.15]}, "guest's nearest atoms' distances, Å": {"N": [2.06, 2.16, 2.18, 2.19, 2.19, 2.23]}, "guest's Bader charge, e": 1.8, "guest's Bader volume, Å³": 8.1, "guest's moment, μB": 0.0, "relaxation volume, Å³": 18.1, "atoms around the guest (x y z from it, Å)": "N 0.28 -0.33 2.02; N -2.06 0.64 -0.05; N 0.67 2.07 -0.05; N 0.03 -0.02 -2.19; N -0.58 -2.11 -0.04; N 2.14 -0.62 -0.07; Ta 0.79 1.96 -2.18; Ta -1.96 0.78 -2.22; Ta -0.73 -1.99 -2.25; Ta -2.72 -1.49 0.06; Ta 2.03 -0.77 -2.26; Ta -0.85 -2.13 2.16; Ta -1.50 2.78 0.09; Ta 2.23 -0.92 2.12; Ta 1.08 2.25 2.02; Ta 1.61 -2.79 0.01; Ta 2.85 1.53 -0.04; Ta -0.70 0.73 3.26"}, "path": {"about": "Energies here are r²SCAN's with the quicker settings, over form A, which is the lowest with the final ones. These hops can be repeated without end, and each round advances the guest by 4.27 Å along [0 0 1] on average.", "forms": {"A": {"energy, eV": 0.0, "form": "The guest lies off the sites, 2.13 Å from the nearest."}, "B": {"energy, eV": 1.24, "form": "The guest lies off the sites, 2.06 Å from the nearest. Empty or shared site: Ta (2.9 Å from the guest). An atom of Ta (4.2 Å from the guest) lies off the sites, 2.06 Å from an atom of N."}, "C": {"energy, eV": 0.31, "form": "The guest is on a site of Ta, 0.1 Å from its centre. An atom of Ta (3.2 Å from the guest) lies off the sites, 2.18 Å from an atom of N."}, "D": {"energy, eV": 1.33, "form": "The guest lies off the sites, 2.13 Å from the nearest. Empty or shared site: Ta (3.0 Å from the guest). An atom of Ta (5.1 Å from the guest) lies off the sites, 2.07 Å from an atom of N."}, "E": {"energy, eV": 3.72, "form": "The guest lies off the sites, 2.12 Å from the nearest. Empty or shared sites: Ta (3.1 Å from the guest), Ta (4.4 Å from the guest). An atom of Ta (3.7 Å from the guest) lies off the sites, 1.92 Å from an atom of N. An atom of Ta (5.3 Å from the guest) lies off the sites, 2.12 Å from an atom of N."}, "F": {"energy, eV": 2.13, "form": "The guest lies off the sites, 2.13 Å from the nearest. Empty or shared sites: Ta (3.1 Å from the guest), Ta (4.5 Å from the guest). An atom of Ta (5.1 Å from the guest) lies off the sites, 2.01 Å from an atom of N. An atom of Ta (5.1 Å from the guest) lies off the sites, 2.01 Å from an atom of N."}}, "hops": [{"from": "A", "to": "B", "in which": "an atom of Ta moves 2.85 Å", "top, eV": 4.96}, {"from": "B", "to": "C", "in which": "the guest moves 2.9 Å", "top, eV": 4.27}, {"from": "C", "to": "D", "in which": "the guest moves 2.97 Å", "top, eV": 4.75}, {"from": "D", "to": "E", "in which": "an atom of Ta moves 1.57 Å", "top, eV": 3.95}, {"from": "E", "to": "F", "in which": "an atom of Ta moves 1.7 Å", "top, eV": 4.29}, {"from": "F", "to": "E", "in which": "an atom of Ta moves 1.7 Å", "top, eV": 4.29}, {"from": "E", "to": "D", "in which": "an atom of Ta moves 1.57 Å", "top, eV": 3.95}, {"from": "D", "to": "C", "in which": "the guest moves 2.97 Å", "top, eV": 4.75}, {"from": "C", "to": "B", "in which": "the guest moves 2.9 Å", "top, eV": 4.27}, {"from": "B", "to": "A", "in which": "an atom of Ta moves 2.85 Å", "top, eV": 4.96}]}, "run_times": ["r²SCAN relaxation of the perfect supercell, in our DFT code (135 atoms): 188 s on 16 vCPUs (AMD EPYC).", "r²SCAN single points at the full cutoff, on the fine mesh with a search for lower electronic states, and on the coarse mesh, in our DFT code (135 atoms): 647 s on 16 vCPUs (AMD EPYC).", "single points in PBEsol, RPBE, optB86b-vdW, in our DFT code (135 atoms): 196 s on 8 vCPUs (AMD EPYC).", "relaxations of a reference crystal or molecule in each functional, in our DFT code, 8 runs (1 to 9 atoms): 5 to 170 s each on 8 vCPUs (AMD EPYC).", "a search for forms and paths with the learned potential PET-MAD-S 1.6, which only proposes structures, 2 runs (136 atoms): 1,831 to 2,895 s each on 8 vCPUs (AMD EPYC, Intel Xeon).", "a stretch of the search for the lowest path, which is many r²SCAN relaxations and elastic bands, in our DFT code, 3 runs (136 atoms): 449 to 705 s each on one H100.", "a search for forms and paths with the learned potential PET-OMat-S 1.0, which only proposes structures (136 atoms): 1,736 s on 8 vCPUs (AMD EPYC).", "r²SCAN single points at the full cutoff, on the fine mesh with a search for lower electronic states, and on the coarse mesh, in our DFT code, 5 runs (136 atoms): 35 to 78 s each on one H100.", "single points in PBEsol, RPBE, optB86b-vdW, in our DFT code (136 atoms): 30 s on one H100."]}